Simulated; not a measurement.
{"material": "Cmcm MgTi₂O₅(001) on I-43d Sc₄C₃(110)", "family": "junctions of semiconductors and insulators", "design": {"substrate": "Sc4C3", "film": "MgTi2O5", "fit": 1}, "method": "One abrupt interface between two stoichiometric slabs in vacuum, at 0 K, with the film strained to the substrate. Indices are on the axes of each space group's standard setting. Each crystal was relaxed beforehand in r²SCAN+rVV10 in VASP. The learned potential PET-MAD ranked its faces and endings, and with D3 chose the arrangement, and but for magnetic metals and some other magnets set the film's thinning and inner displacements and each slab's far face, which DFT holds as they are. r²SCAN+rVV10 in our DFT code (PAW, 480 eV, dipole correction) relaxed up to 6 Å on each side of the interface, and the same atoms of each slab alone, for up to three pairs of endings. The values are those of the pair with the highest work of separation less the cost of its two cuts, which is the potential's less what the bare slabs gain in DFT. That pair's bare substrate is then looked up in a table, made once beforehand, of the slabs that this library's calculations relaxed for the same cut of that face. The lowest in the same cell and on the same k-mesh is taken, unless one on another mesh, or in a smaller cell that tiles this one, is clearly lower. Any with more paired anions is passed over. The table's slab is run as it stands, in this cell and on this k-mesh, and here it's 0.20 J/m² lower than the search's own. So the work of separation, the substrate's bare levels and the dipole are that slab's. The bare film is the search's own, and may not be its lowest. The field that carries the joined cell's band edges to the interface is still fitted with the search's own slab. Band edges are those of the unstrained bulk crystals in HSE06, plus any spin–orbit shift, lined up by the atoms' potentials in each slab's middle, and followed to the interface along any field there.", "check_against_measurements": {"summary": "The valence offsets were compared with published measurements on 103 pairs, whatever face was measured, and the conduction offsets on 40, many of them derived from measured gaps. They were 0.91 and 0.93 eV off (root mean square). Half of the valence offsets were within 0.38 eV, but 19 missed by over 1 eV, and the worst by 3.9 eV. Sorted afterwards, those with a face that is said to be made neutral by a partly filled plane, or with a warning of a field, did no better than predicting no change, and those with a gap of over 6 eV were about 1.2 eV off. The work and the dipole are unchecked. About a fifth of the library was added after this comparison: most of its magnets, ordered alloys and semimetals, every crystal of over 24 atoms, and those with Pr, Nd or a noble gas.", "properties": {"valence offset": {"bar": "missed, with a mean error in a change of 0.92 eV, against a bar of 0.35 and 1.76 for predicting no change", "least_change_taken_as_resolved": "0.95 eV"}, "conduction offset": {"bar": "missed, with a mean error in a change of 0.70 eV, against a bar of 0.35 and 1.42 for predicting no change", "least_change_taken_as_resolved": "0.95 eV"}}}, "known_limit": "Our DFT code often warns that a k-mesh, which is shifted off Γ, lacks the crystal's symmetry. For 107 bulk crystals with that warning, the HSE06 gaps were within 0.1 eV of VASP's. Its effect on the slabs is untested.", "warnings": ["Nothing tests how far the two crystals would react in time, or whether this interface could be grown. Other faces, endings or oxygen contents can give very different values."], "caution": "Some of these results are doubtful; see the notes after them.", "substrate": {"formula": "Sc4C3", "space_group": "I-43d", "lattice_lengths_A": [7.194, 7.194, 7.194], "face": "(110)", "cells_in_the_ending": 1, "outer_planes_before_relaxing": "Sc, Sc at 0.5 Å, C at 1.1 Å, C at 1.8 Å (the cut goes through a plane of Sc₂, and leaves it partly filled, with Sc)", "on_the_relaxed_bare_face": "each element's outermost atom lies at a depth of 0.0 Å for Sc and 0.9 Å for C", "hse06_gap_eV": 0.97, "r2scan_rvv10_gap_without_spin_orbit_coupling_eV": 0.53, "spin_orbit_coupling_included": false, "bare_ionisation_energy_eV": null, "bare_electron_affinity_eV": null}, "film": {"formula": "MgTi2O5", "space_group": "Cmcm", "lattice_lengths_A": [3.732, 9.705, 9.969], "face": "(001)", "cells_in_the_ending": 1, "outer_planes_before_relaxing": "O, TiO at 0.5 Å, TiO at 1.8 Å, O at 2.3 Å", "on_the_relaxed_bare_face": "each element's outermost atom lies at a depth of 0.0 Å for O, 0.6 Å for Ti and 3.6 Å for Mg", "note": "The lattice lengths are the unstrained crystal's, and the bare levels the strained film's.", "hse06_gap_eV": 4.45, "r2scan_rvv10_gap_without_spin_orbit_coupling_eV": 3.23, "spin_orbit_coupling_included": false, "bare_ionisation_energy_eV": 8.21, "bare_electron_affinity_eV": 3.76}, "fit": "4 cells of MgTi₂O₅(001) on 2 of Sc₄C₃(110), with [100] along [001], in 73.2 Å² and 254 atoms; the film is strained by +4.8% and −3.6% in the plane and −0.1% along its normal", "values": {"valence_offset_eV": -4.23, "conduction_offset_eV": -0.74, "work_of_separation_J_per_m2": 2.21, "shortest_distance_across_A": 1.94, "interface_dipole_eV": null, "alignment": "staggered (type II), with the lower conduction edge in MgTi₂O₅ and the higher valence edge in Sc₄C₃"}, "standard_errors": {"valence_offset_eV": 0.2, "conduction_offset_eV": 0.2, "interface_dipole_eV": null}, "definitions": {"valence_offset_eV": "The film's valence edge less the substrate's.", "conduction_offset_eV": "The film's conduction edge less the substrate's.", "work_of_separation_J_per_m2": "The energy to part the interface into two relaxed slabs, with the film still strained.", "shortest_distance_across_A": "The shortest distance between an atom of the substrate and one of the film.", "interface_dipole_eV": "How far joining raises the film's levels against the substrate's, from where a common vacuum level puts them.", "standard_errors": "Rough allowances for tied endings, a field in a slab, charge in r²SCAN's bands or a semimetal's gap on the k-mesh. They aren't statistical, and leave out the method's own error."}, "search": ["the learned potential PET-MAD, with D3's dispersion, relaxed 128 placings of 4 pairs of endings, and has a work of separation of 2.62 J/m² for this one, against its own bare slabs", "Sc₄C₃ ends, before relaxing and in one cell of its face, in Sc, Sc at 0.5 Å, C at 1.1 Å, C at 1.8 Å (the cut goes through a plane of Sc₂, and leaves it partly filled, with Sc)", "MgTi₂O₅ ends, before relaxing and in one cell of its face, in O, TiO at 0.5 Å, TiO at 1.8 Å, O at 2.3 Å"], "other_endings": ["with Sc₄C₃ ending in Sc, ScC at 0.6 Å, C at 1.3 Å, ScC at 2.0 Å (the cut goes through a plane of Sc₂, and leaves it partly filled, with Sc), the search's own cells rank 0.09 J/m² behind in the same DFT, and that pair was taken no further", "with Sc₄C₃ ending in Sc, ScC at 0.6 Å, C at 1.3 Å, ScC at 2.0 Å (the cut goes through a plane of Sc₂, and leaves it partly filled, with Sc) and MgTi₂O₅ ending in MgO, O at 1.4 Å, TiO at 1.8 Å, the search's own cells rank 0.72 J/m² behind in the same DFT, and that pair was taken no further"], "bonding": "shortest distance across 1.94 Å (Ti–C, the film's atom first); contacts within 1.17 times their covalent radii and 0.7 Å of both atoms' shortest: Ti–C 2.7 per nm² at 1.94–1.96 Å, O–Sc 12.3 per nm² at 1.96–2.52 Å", "structure": {"cell_A": [[4.153, 5.874, 0.0], [-8.307, 5.874, 0.0], [0.0, 0.0, 56.0]], "symbols": "Sc Sc C C C Sc Sc Sc Sc C C C Sc Sc Sc Sc C C C Sc Sc Sc Sc C C C Sc Sc Sc Sc C C C Sc Sc Sc Sc C C C Sc Sc Sc Sc C C C Sc Sc Sc Sc C C C Sc Sc Sc Sc C C C Sc Sc Sc Sc C C C Sc Sc Sc Sc C C C Sc Sc Sc Sc C C C Sc Sc Sc Sc C C C Sc Sc Sc Sc C C C Sc Sc Sc Sc C C C Sc Sc Sc Sc C C C Sc Sc Sc Sc C C C Sc Sc Sc Sc C C C Sc Sc Mg O O Ti O O Ti O Mg O O Ti O O Ti O Mg O O Ti O O Ti O Mg O O Ti O O Ti O Mg O O Ti O O Ti O Mg O O Ti O O Ti O Mg O O Ti O O Ti O Mg O O Ti O O Ti O Mg O O Ti O O Ti O Mg O O Ti O O Ti O Mg O O Ti O O Ti O Mg O O Ti O O Ti O Mg O O Ti O O Ti O Mg O O Ti O O Ti O Mg O O Ti O O Ti O Mg O O Ti O O Ti O", "substrate_atoms": 126, "positions_from_the_learned_potential_A": [[1.48, 2.6, 6.65], [-4.03, 6.43, 6.94], [-0.37, 2.0, 7.37], [-5.68, 7.38, 8.05], [2.66, 4.79, 8.46], [-7.93, 6.17, 8.7], [-3.72, 8.85, 8.94], [1.46, 3.02, 9.35], [-4.98, 6.1, 9.74], [-0.54, 4.74, 9.97], [-0.53, 1.44, 10.49], [-5.76, 8.48, 11.2], [-4.92, 10.56, 11.24], [0.21, 3.8, 11.8], [-7.07, 6.74, 11.76], [-3.94, 7.64, 12.26], [1.56, 5.51, 12.39], [-1.56, 4.41, 13.03], [0.52, 1.84, 13.66], [2.29, 3.23, 13.79], [-5.82, 5.87, 14.3], [-2.7, 5.87, 14.3], [-0.83, 3.23, 14.81], [-4.67, 7.71, 14.93], [1.56, 4.41, 15.57], [-1.56, 5.51, 16.2], [1.25, 1.76, 16.33], [-3.94, 6.75, 16.84], [-4.98, 9.69, 16.84], [0.21, 4.7, 17.35], [-0.52, 2.57, 17.48], [-5.71, 7.34, 18.11], [2.6, 4.77, 18.75], [0.21, 0.29, 18.87], [-3.74, 8.81, 19.38], [1.45, 2.94, 19.38], [-4.98, 6.17, 19.89], [-0.52, 4.77, 20.02], [-0.52, 1.47, 20.66], [-5.71, 8.44, 21.29], [3.32, 4.7, 21.42], [0.21, 3.82, 21.93], [-7.06, 6.75, 21.93], [-3.94, 7.64, 22.44], [1.56, 5.51, 22.56], [-1.56, 4.41, 23.2], [0.52, 1.84, 23.83], [2.3, 3.27, 23.96], [-5.84, 5.82, 24.43], [-2.71, 5.83, 24.4], [-0.92, 3.24, 25.04], [-4.64, 7.66, 24.87], [1.65, 4.43, 25.88], [-1.61, 5.42, 26.28], [1.3, 1.87, 26.3], [-3.91, 6.81, 26.71], [-4.76, 9.82, 27.45], [0.08, 4.78, 27.58], [-0.57, 2.65, 27.4], [-5.68, 7.16, 28.05], [3.29, 5.54, 29.14], [0.5, 1.42, 28.96], [-4.0, 6.62, 29.43], [-0.6, 8.47, 6.65], [2.2, 6.43, 6.94], [-2.45, 7.87, 7.37], [0.55, 7.38, 8.05], [-3.57, 4.79, 8.46], [-1.7, 6.17, 8.7], [-1.64, 2.98, 8.94], [-0.61, 8.9, 9.35], [1.25, 6.1, 9.74], [-2.61, 10.61, 9.97], [-2.6, 7.32, 10.49], [-3.68, 2.61, 11.2], [-2.84, 4.69, 11.24], [-1.87, 9.67, 11.8], [-0.84, 6.74, 11.76], [-1.87, 1.76, 12.26], [-4.67, 5.51, 12.39], [-3.63, 10.28, 13.03], [-1.56, 7.71, 13.66], [-3.94, 3.23, 13.79], [0.41, 5.87, 14.3], [3.53, 5.87, 14.3], [-2.91, 9.11, 14.81], [-2.6, 1.84, 14.93], [-4.67, 4.41, 15.57], [-3.63, 11.38, 16.2], [-0.83, 7.64, 16.33], [2.29, 6.75, 16.84], [-2.91, 3.82, 16.84], [-6.02, 4.7, 17.35], [-2.6, 8.44, 17.48], [0.52, 7.34, 18.11], [-3.63, 4.77, 18.75], [-1.87, 6.17, 18.87], [-1.66, 2.94, 19.38], [-0.63, 8.81, 19.38], [1.25, 6.17, 19.89], [-2.6, 10.65, 20.02], [-2.6, 7.34, 20.66], [-3.63, 2.57, 21.29], [-2.91, 4.7, 21.42], [-1.87, 9.69, 21.93], [-0.83, 6.75, 21.93], [-1.87, 1.76, 22.44], [-4.67, 5.51, 22.56], [-3.63, 10.28, 23.2], [-1.56, 7.71, 23.83], [-3.96, 3.2, 24.01], [0.42, 5.82, 24.49], [3.51, 5.89, 24.47], [-2.96, 9.15, 25.0], [1.56, 7.65, 25.02], [-4.63, 4.44, 25.78], [-7.74, 5.51, 26.24], [-0.92, 7.56, 26.47], [2.32, 6.73, 26.98], [-2.88, 3.74, 27.28], [-6.02, 4.9, 27.5], [-2.71, 8.54, 27.55], [0.44, 7.25, 28.13], [-4.08, 4.43, 29.14], [-1.21, 8.58, 29.27], [1.57, 6.87, 29.97], [-1.37, 9.09, 49.19], [-1.82, 7.21, 49.35], [-2.7, 10.04, 48.15], [-1.03, 6.65, 47.69], [-0.46, 8.45, 47.48], [-2.6, 7.76, 46.35], [-2.05, 9.58, 46.25], [-0.35, 6.17, 45.82], [-1.57, 7.04, 44.46], [-1.31, 9.06, 44.46], [-0.33, 6.2, 43.11], [-2.03, 9.55, 42.65], [-2.56, 7.73, 42.58], [-0.49, 8.48, 41.36], [-1.02, 6.66, 41.3], [-2.71, 10.0, 40.84], [-1.47, 9.16, 39.48], [-1.73, 7.15, 39.48], [-2.72, 10.0, 38.13], [-1.02, 6.66, 37.66], [-0.49, 8.48, 37.6], [-2.56, 7.73, 36.38], [-2.02, 9.55, 36.32], [-0.33, 6.2, 35.86], [-1.57, 7.09, 34.56], [-1.31, 9.12, 34.44], [-0.3, 6.02, 33.25], [-2.11, 9.62, 32.58], [-2.43, 7.67, 32.68], [-0.25, 8.14, 31.06], [-0.98, 6.54, 31.67], [-2.72, 9.74, 30.73], [-0.33, 1.75, 49.19], [3.37, 5.74, 49.35], [-1.66, 2.7, 48.15], [-4.15, 11.06, 47.69], [0.58, 1.11, 47.48], [2.6, 6.29, 46.35], [-1.01, 2.23, 46.25], [-3.47, 10.58, 45.82], [3.62, 5.57, 44.46], [-0.27, 1.71, 44.46], [-3.45, 10.6, 43.11], [-0.99, 2.2, 42.65], [2.63, 6.26, 42.58], [0.55, 1.14, 41.36], [-4.13, 11.06, 41.3], [-1.68, 2.66, 40.84], [-0.43, 1.82, 39.48], [3.46, 5.68, 39.48], [-1.68, 2.66, 38.13], [-4.13, 11.06, 37.66], [0.55, 1.14, 37.6], [2.63, 6.26, 36.38], [-0.99, 2.21, 36.32], [-3.45, 10.61, 35.86], [3.69, 5.55, 34.49], [-0.4, 1.69, 34.42], [-3.45, 10.64, 33.02], [-1.16, 2.33, 32.6], [2.54, 6.38, 32.18], [-7.49, 6.91, 30.96], [-4.23, 10.95, 30.88], [-1.72, 2.78, 30.68], [-3.44, 6.15, 49.19], [-3.89, 4.27, 49.35], [-4.78, 7.1, 48.15], [-3.11, 3.72, 47.69], [-2.54, 5.52, 47.48], [-4.67, 4.82, 46.35], [-4.12, 6.64, 46.25], [-2.43, 3.24, 45.82], [-3.65, 4.11, 44.46], [-3.39, 6.12, 44.46], [-2.41, 3.26, 43.11], [-4.1, 6.61, 42.65], [-4.63, 4.79, 42.58], [-2.57, 5.54, 41.36], [-3.1, 3.72, 41.3], [-4.79, 7.07, 40.84], [-3.55, 6.23, 39.48], [-3.81, 4.21, 39.48], [-4.79, 7.07, 38.13], [-3.1, 3.72, 37.66], [-2.57, 5.54, 37.6], [-4.63, 4.79, 36.38], [-4.1, 6.61, 36.32], [-2.41, 3.27, 35.86], [-3.64, 4.05, 34.51], [-3.38, 6.07, 34.46], [-2.46, 3.37, 33.06], [-4.05, 6.56, 32.74], [-4.61, 4.8, 32.31], [-2.54, 5.8, 30.96], [-3.22, 3.98, 30.88], [-4.63, 7.41, 31.1], [1.75, 4.69, 49.19], [1.3, 2.8, 49.35], [0.41, 5.63, 48.15], [-6.22, 8.12, 47.69], [2.65, 4.05, 47.48], [0.52, 3.36, 46.35], [1.07, 5.17, 46.25], [-5.55, 7.64, 45.82], [1.54, 2.64, 44.46], [1.81, 4.65, 44.46], [-5.52, 7.67, 43.11], [1.09, 5.14, 42.65], [0.56, 3.32, 42.58], [2.62, 4.07, 41.36], [-6.21, 8.13, 41.3], [0.4, 5.6, 40.84], [1.64, 4.76, 39.48], [1.38, 2.74, 39.48], [0.4, 5.6, 38.13], [-6.21, 8.13, 37.66], [2.63, 4.08, 37.6], [0.56, 3.32, 36.38], [1.09, 5.14, 36.32], [-5.52, 7.67, 35.86], [1.45, 2.6, 34.6], [1.88, 4.63, 34.39], [-5.65, 7.4, 33.31], [1.25, 5.0, 32.59], [0.53, 3.2, 32.61], [2.58, 3.97, 31.49], [-6.25, 8.06, 31.71], [0.32, 5.47, 30.88]], "relaxed_positions_A": [[1.48, 2.6, 6.65], [-4.03, 6.43, 6.94], [-0.37, 2.0, 7.37], [-5.68, 7.38, 8.05], [2.66, 4.79, 8.46], [-7.93, 6.17, 8.7], [-3.72, 8.85, 8.94], [1.46, 3.02, 9.35], [-4.98, 6.1, 9.74], [-0.54, 4.74, 9.97], [-0.53, 1.44, 10.49], [-5.76, 8.48, 11.2], [-4.92, 10.56, 11.24], [0.21, 3.8, 11.8], [-7.07, 6.74, 11.76], [-3.94, 7.64, 12.26], [1.56, 5.51, 12.39], [-1.56, 4.41, 13.03], [0.52, 1.84, 13.66], [2.29, 3.23, 13.79], [-5.82, 5.87, 14.3], [-2.7, 5.87, 14.3], [-0.83, 3.23, 14.81], [-4.67, 7.71, 14.93], [1.56, 4.41, 15.57], [-1.56, 5.51, 16.2], [1.25, 1.76, 16.33], [-3.94, 6.75, 16.84], [-4.98, 9.69, 16.84], [0.21, 4.7, 17.35], [-0.52, 2.57, 17.48], [-5.71, 7.34, 18.11], [2.6, 4.77, 18.75], [0.21, 0.29, 18.87], [-3.74, 8.81, 19.38], [1.45, 2.94, 19.38], [-4.98, 6.17, 19.89], [-0.52, 4.77, 20.02], [-0.52, 1.47, 20.66], [-5.71, 8.44, 21.29], [3.32, 4.7, 21.42], [0.21, 3.82, 21.93], [-7.06, 6.75, 21.93], [-3.94, 7.64, 22.44], [1.56, 5.51, 22.56], [-1.56, 4.41, 23.2], [0.52, 1.84, 23.83], [2.31, 3.27, 23.95], [-5.83, 5.83, 24.43], [-2.7, 5.83, 24.4], [-0.93, 3.24, 25.03], [-4.65, 7.67, 24.9], [1.66, 4.43, 25.9], [-1.57, 5.4, 26.26], [1.3, 1.91, 26.29], [-3.89, 6.8, 26.7], [-4.76, 9.81, 27.45], [0.09, 4.75, 27.57], [-0.55, 2.63, 27.43], [-5.67, 7.17, 28.06], [3.25, 5.5, 29.18], [0.52, 1.35, 28.9], [-4.06, 6.67, 29.42], [-0.6, 8.47, 6.65], [2.2, 6.43, 6.94], [-2.45, 7.87, 7.37], [0.55, 7.38, 8.05], [-3.57, 4.79, 8.46], [-1.7, 6.17, 8.7], [-1.64, 2.98, 8.94], [-0.61, 8.9, 9.35], [1.25, 6.1, 9.74], [-2.61, 10.61, 9.97], [-2.6, 7.32, 10.49], [-3.68, 2.61, 11.2], [-2.84, 4.69, 11.24], [-1.87, 9.67, 11.8], [-0.84, 6.74, 11.76], [-1.87, 1.76, 12.26], [-4.67, 5.51, 12.39], [-3.63, 10.28, 13.03], [-1.56, 7.71, 13.66], [-3.94, 3.23, 13.79], [0.41, 5.87, 14.3], [3.53, 5.87, 14.3], [-2.91, 9.11, 14.81], [-2.6, 1.84, 14.93], [-4.67, 4.41, 15.57], [-3.63, 11.38, 16.2], [-0.83, 7.64, 16.33], [2.29, 6.75, 16.84], [-2.91, 3.82, 16.84], [-6.02, 4.7, 17.35], [-2.6, 8.44, 17.48], [0.52, 7.34, 18.11], [-3.63, 4.77, 18.75], [-1.87, 6.17, 18.87], [-1.66, 2.94, 19.38], [-0.63, 8.81, 19.38], [1.25, 6.17, 19.89], [-2.6, 10.65, 20.02], [-2.6, 7.34, 20.66], [-3.63, 2.57, 21.29], [-2.91, 4.7, 21.42], [-1.87, 9.69, 21.93], [-0.83, 6.75, 21.93], [-1.87, 1.76, 22.44], [-4.67, 5.51, 22.56], [-3.63, 10.28, 23.2], [-1.56, 7.71, 23.83], [-3.95, 3.21, 24.01], [0.43, 5.82, 24.5], [3.52, 5.89, 24.47], [-2.97, 9.14, 24.99], [1.56, 7.66, 25.05], [-4.59, 4.47, 25.78], [-7.73, 5.51, 26.27], [-0.9, 7.56, 26.46], [2.31, 6.72, 26.98], [-2.87, 3.72, 27.27], [-6.0, 4.88, 27.46], [-2.69, 8.52, 27.57], [0.44, 7.25, 28.15], [-4.07, 4.43, 29.17], [-1.25, 8.58, 29.28], [1.54, 6.89, 29.97], [-1.37, 9.08, 49.22], [-1.82, 7.19, 49.38], [-2.71, 10.02, 48.17], [-1.04, 6.64, 47.71], [-0.47, 8.44, 47.5], [-2.6, 7.75, 46.37], [-2.05, 9.56, 46.27], [-0.36, 6.16, 45.84], [-1.58, 7.03, 44.49], [-1.32, 9.04, 44.49], [-0.34, 6.19, 43.13], [-2.03, 9.53, 42.67], [-2.56, 7.71, 42.61], [-0.5, 8.47, 41.39], [-1.03, 6.64, 41.33], [-2.72, 9.99, 40.86], [-1.48, 9.15, 39.5], [-1.74, 7.14, 39.5], [-2.72, 9.99, 38.15], [-1.03, 6.65, 37.69], [-0.5, 8.47, 37.62], [-2.56, 7.71, 36.4], [-2.03, 9.53, 36.34], [-0.34, 6.19, 35.88], [-1.58, 7.09, 34.58], [-1.33, 9.12, 34.51], [-0.29, 6.06, 33.3], [-2.15, 9.63, 32.58], [-2.46, 7.69, 32.73], [-0.27, 8.13, 31.08], [-1.0, 6.54, 31.71], [-2.73, 9.73, 30.77], [-0.34, 1.74, 49.22], [3.37, 5.73, 49.38], [-1.67, 2.68, 48.17], [-4.15, 11.05, 47.71], [0.57, 1.1, 47.5], [2.59, 6.28, 46.37], [-1.02, 2.22, 46.27], [-3.48, 10.56, 45.84], [3.62, 5.56, 44.49], [-0.28, 1.7, 44.49], [-3.45, 10.59, 43.13], [-0.99, 2.19, 42.67], [2.63, 6.25, 42.61], [0.54, 1.12, 41.39], [-4.14, 11.05, 41.33], [-1.68, 2.65, 40.86], [-0.44, 1.81, 39.5], [3.45, 5.67, 39.5], [-1.68, 2.65, 38.15], [-4.14, 11.05, 37.69], [0.54, 1.12, 37.62], [2.63, 6.25, 36.4], [-0.99, 2.19, 36.34], [-3.45, 10.59, 35.88], [3.68, 5.55, 34.51], [-0.41, 1.69, 34.48], [-3.46, 10.65, 33.07], [-1.19, 2.32, 32.6], [2.53, 6.36, 32.23], [-7.52, 6.92, 30.95], [-4.27, 10.97, 30.9], [-1.74, 2.77, 30.74], [-3.45, 6.14, 49.22], [-3.9, 4.26, 49.38], [-4.79, 7.09, 48.17], [-3.11, 3.7, 47.71], [-2.54, 5.5, 47.5], [-4.68, 4.81, 46.37], [-4.13, 6.63, 46.27], [-2.44, 3.22, 45.84], [-3.65, 4.09, 44.49], [-3.39, 6.11, 44.49], [-2.42, 3.25, 43.13], [-4.11, 6.6, 42.67], [-4.64, 4.78, 42.61], [-2.57, 5.53, 41.39], [-3.1, 3.71, 41.33], [-4.8, 7.05, 40.86], [-3.55, 6.21, 39.5], [-3.82, 4.2, 39.5], [-4.8, 7.05, 38.15], [-3.1, 3.71, 37.69], [-2.57, 5.53, 37.62], [-4.64, 4.78, 36.4], [-4.11, 6.6, 36.34], [-2.41, 3.25, 35.88], [-3.66, 4.05, 34.54], [-3.41, 6.07, 34.5], [-2.47, 3.34, 33.13], [-4.06, 6.55, 32.74], [-4.65, 4.79, 32.34], [-2.59, 5.79, 31.12], [-3.26, 3.99, 30.9], [-4.62, 7.44, 31.13], [1.74, 4.67, 49.22], [1.29, 2.79, 49.38], [0.41, 5.62, 48.17], [-6.23, 8.11, 47.71], [2.65, 4.03, 47.5], [0.51, 3.34, 46.37], [1.06, 5.16, 46.27], [-5.55, 7.63, 45.84], [1.54, 2.62, 44.49], [1.8, 4.64, 44.49], [-5.53, 7.65, 43.13], [1.08, 5.13, 42.67], [0.55, 3.31, 42.61], [2.62, 4.06, 41.39], [-6.22, 8.11, 41.33], [0.39, 5.59, 40.86], [1.64, 4.74, 39.5], [1.38, 2.73, 39.5], [0.39, 5.59, 38.15], [-6.22, 8.11, 37.69], [2.62, 4.06, 37.62], [0.55, 3.31, 36.4], [1.08, 5.13, 36.34], [-5.53, 7.66, 35.88], [1.44, 2.58, 34.59], [1.85, 4.64, 34.44], [-5.66, 7.38, 33.31], [1.24, 5.0, 32.63], [0.52, 3.19, 32.64], [2.56, 3.97, 31.56], [-6.27, 8.06, 31.69], [0.29, 5.47, 30.93]], "largest_force_eV_per_A": 0.056}, "notes_on_the_results": {"warnings": ["Alone, the slab of Sc₄C₃ has states deep in its gap, as a face that isn't fully reconstructed does. Its bare levels, the dipole and the work may therefore be far from a real surface's, and so may the line-up where the crystals hardly bond.", "In r²SCAN's narrower gaps the two crystals' bands overlap, so charge that passes between them may make the offsets too small.", "The joined cell has rearranged, moving an atom of Sc in Sc₄C₃ by 2.0 Å, and another search could end elsewhere.", "Alone, the slab of Sc₄C₃ has rearranged, moving an atom of C by 3.3 Å. Its bare levels are that slab's, and the work is measured against it.", "The method joins the film to the table's slab again only where under 0.5 J/m² of work is left, so this joined cell is the search's own, and may not be the lowest. A lower one would have a higher work, and could have another line-up and dipole.", "The comparison with measurements had each search's own bare slabs and joined cell, so it doesn't test a work that is found this way."], "why_null": "Values of bare_ionisation_energy_eV, bare_electron_affinity_eV and interface_dipole_eV that aren't known to be sound are left out."}, "run_times": ["structure search with the learned potential PET-MAD and D3 (254 atoms): 1,339 s on 16 vCPUs (AMD EPYC).", "r²SCAN+rVV10 potentials and edges of a bulk crystal in our DFT code, 2 runs (14 to 16 atoms): 11 to 15 s each on 16 vCPUs (Intel Xeon).", "HSE06 band edges of a bulk crystal in our DFT code, 2 runs (14 to 16 atoms): 14 to 21 s each on 16 vCPUs (AMD EPYC, Intel Xeon).", "r²SCAN+rVV10 relaxation of a slab in our DFT code, 3 runs (126 to 254 atoms): 1,183 to 8,854 s each on 16 vCPUs (Intel Xeon).", "r²SCAN+rVV10 single point of a slab in our DFT code, 3 runs (126 to 254 atoms): 391 to 6,846 s each on 16 vCPUs (Intel Xeon).", "r²SCAN+rVV10 relaxation of a slab in our DFT code, 4 runs (128 to 254 atoms): 102 to 1,583 s each on 16 vCPUs (Intel Xeon).", "r²SCAN+rVV10 single point of a slab in our DFT code, 4 runs (128 to 254 atoms): 89 to 740 s each on 16 vCPUs (Intel Xeon).", "r²SCAN+rVV10 single point of the table's slab in our DFT code (126 atoms): 163 s on 16 vCPUs (Intel Xeon).", "HSE06 band edges of Sc₄C₃, at listed points and over the zone, in our DFT code (14 atoms): 19 s on 16 vCPUs (Intel Xeon).", "HSE06 band edges of MgTi₂O₅, at listed points and over the zone, in our DFT code (16 atoms): 19 s on 16 vCPUs (Intel Xeon)."]}